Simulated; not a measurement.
{"formula": "SrLa7", "space_group": "Fm-3m", "property": "orbital make-up of the electronic states", "method": {"name": "r²SCAN, with Löwdin's projections of the states", "program": "our DFT code", "known_error": "In our tests on 61 crystals, our DFT code and VASP agreed within 0.05 eV on a centre and 1 point on a share nine times in ten, but another choice of orbitals often changes a share by 10 to 60% of itself, and typically moves a centre by 0.1 eV, or by 0.3 for an early metal's d and 0.7 for a metal's p."}, "notes": ["Our DFT code projects the states on free atoms' orbitals, made orthogonal by Löwdin's method, and our own script averages over energy, so counts and shares are approximate.", "A shell's centre is the mean energy of the middle 80% of its filled states, over all its element's atoms, and its marks are the means around their 10% and 90% points. Its count includes its share of the bonds, so a formally empty shell has one too.", "Energies are from the Fermi level, and states are counted down to −12 eV, or −17 for La 5d. A shell may have gaps between its marks, so its centre is a mean and needn't be a level. Weight in a distant band can pull a mark far out, and the centre too.", "Densities of states are of both spins, and are converged to about 5%, except beside narrow peaks and in dips. Those at the Fermi level are averaged over about 0.1 eV, so beside a steep edge they take in its tail.", "The rest of the states lies in shells that aren't named, such as most elements' outer s, or in no orbital, as between the atoms. Most metals' empty p shells aren't projected on, so their neighbours' counts and shares take in part of that weight.", "The empty d shell of Sr is projected on for the shares, and not for the counts.", "The d shells of Sr and La are wide enough to take in part of the neighbours' states, so their weight in the filled states and at the Fermi level can be too high.", "The f shell of La is empty in the free atom, so its count is mixed in from other states, and its weight in the filled states and at the Fermi level depends much on the projection."], "structure": {"cell": {"a": 10.746}, "sites": [["La", "4a", 0, 0, 0], ["La", "24d", 0, 0.25, 0.25], ["Sr", "4b", 0.5, 0.5, 0.5]], "relaxed_in": "r²SCAN", "starting_structure": "a guess, made by putting other elements into a known structure and scaling its cell"}, "values": {"filled_shells": {"La 5d": {"electrons_per_atom": 2.4, "centre_eV": -0.81, "lower_mark_eV": -1.5, "upper_mark_eV": -0.2}, "La 4f": {"electrons_per_atom": 0.1, "centre_eV": -0.53, "lower_mark_eV": -1.2, "upper_mark_eV": -0.1}}, "states_at_the_fermi_level_per_eV_per_atom": 1.33, "mean_states_per_eV_per_atom_in_ranges_from_the_fermi_level": {"−1.5 to 0 eV": 1.57, "−0.3 to 0 eV": 1.41, "0 to 0.3 eV": 1.71, "0 to 1.5 eV": 1.81}, "shares_at_the_fermi_level_percent": {"La 5d": 80, "La 4f": 8, "Sr 4d": 5, "the rest": 8}, "states_at_the_fermi_level_per_eV_per_atom_of_its_element": {"La 5d": 1.22, "La 4f": 0.12, "Sr 4d": 0.51}}, "ground_state": {"method": "r²SCAN", "program": "our DFT code", "energy_above_hull_meV_per_atom": 77, "magnetic_order": "none"}, "notes_on_the_results": {"notes": ["Within 1.5 eV of the Fermi level the density of states, per eV and atom and averaged over about 0.1 eV, is highest (2.16) at +0.90 eV. Within 1.5 eV of the Fermi level it is lowest (1.29) at −0.05 eV."]}, "run_times": {"this_property": ["Our DFT code, r²SCAN single point with density of states, 2 runs (8 atoms, 6×6×6 k-mesh, 11×11×11 k-mesh for the density of states): 36 to 38 s each on 4 vCPUs (AMD EPYC).", "Of these, the runs added for the analysis of the shells (methods run: r²SCAN) used 2.4 vCPU-minutes.", "Of these, the runs added for the analysis of the Fermi level (methods run: r²SCAN) used 2.5 vCPU-minutes.", "A calculation may also rest on runs that weren't added for it."]}}